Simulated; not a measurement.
{"series": "Wet etching by OH⁻, with 3 further water molecules: Ge(OH)–GeH₃, with SiH₃ or GeH₃ on the centre", "what_changes": "the number of GeH₃ groups on the centre", "about": "These values are gathered from the members' own records, and the series may have further members that aren't given here. A pair of members is compared in the methods that have both. The methods disagree on it if two put it in opposite orders, each by more than any stated margin, and it's otherwise too close to tell if one is within that margin. Signs are counted likewise. A percentage is null where the mean size is within the margin. Agreement between methods doesn't show that they're right.", "quantities": [{"quantity": "the free-energy barrier at 25 °C, in kJ/mol, as the largest rise from the separate reactants, their complex or an intermediate", "methods_and_checks": ["Each cluster is a free molecule, whose name gives the bond that breaks after a dash, or as atoms 1 and 2 of its SMILES, and one step's rate isn't a film's etch rate. The functionals' values are def2-TZVPD single points by PySCF 2.15.1, in SMD water unless another continuum is named, on B3LYP-D4's structures, which a learned potential proposed, and with B3LYP-D4's vibrations. Any CCSD(T) is Psi4 1.11's DLPNO, with MP2's correction to the basis limit and ωB97M-V's solvation. The separate reactants are the cluster alone, and the etchant with its waters, each at 1 mol/L but for water, which is pure. Every method's barrier is along the path whose top is the lowest found by ωB97M-V, though it may start from a minimum beside that path, and every method's highest free energy is on that same path, which needn't be the lowest by the other methods. These calculations missed their check against measurements. ωB97M-V's barriers are 13 kJ/mol (17%) off on average for molecules in water, and order 49 of 53 clearly different pairs rightly, but its differences are about as far off as the measured ones are large. Against films' etch rates it's 27 kJ/mol (30%) off for Si, Ge and their compounds, and 44 (54%) too low for metals' oxides. It orders only 24 of 35 clear pairs of films rightly, and wrongly makes nitride faster than silica in dilute HF, and Ge slower than Si in H₂O₂.", "Water's own path also runs in such a bath, so a barrier above water's doesn't mean that this etchant slows the step."], "members": [{"member": "Ge(SiH₃)₂(OH)–GeH₃", "note": "Associative.", "ωB97M-V": 84.7, "PBE0-D3(BJ)": 83.3, "r²SCAN-D4": 69.2, "LC-ωPBE-D3(BJ)": 93.9, "ωB97M-V in C-PCM": 72.9}, {"member": "Ge(GeH₃)(SiH₃)(OH)–GeH₃", "note": "Associative.", "ωB97M-V": 83.2, "PBE0-D3(BJ)": 81.6, "r²SCAN-D4": 67.4, "LC-ωPBE-D3(BJ)": 92.5, "ωB97M-V in C-PCM": 75.2}, {"member": "Ge(GeH₃)₂(OH)–GeH₃", "note": "Associative.", "ωB97M-V": 84.7, "PBE0-D3(BJ)": 83.1, "r²SCAN-D4": 69.0, "LC-ωPBE-D3(BJ)": 94.0, "ωB97M-V in C-PCM": 75.9}], "agreement": {"margin": 4.0, "all methods": {"on_each_member's_sign": {"agree": 3, "disagree": 0}, "on_each_pair's_order": {"agree": 0, "disagree": 0, "too_close_to_tell": 3}}, "PBE0-D3(BJ) against ωB97M-V": {"on_each_member's_sign": {"agree": 3, "disagree": 0}, "on_each_pair's_order": {"agree": 0, "disagree": 0, "too_close_to_tell": 3}, "mean_difference": -1.53, "mean_absolute_difference_as_percent_of_the_mean_size": 1.8, "mean_absolute_difference_in_changes_between_members_as_percent_of_their_mean_size": null}, "r²SCAN-D4 against ωB97M-V": {"on_each_member's_sign": {"agree": 3, "disagree": 0}, "on_each_pair's_order": {"agree": 0, "disagree": 0, "too_close_to_tell": 3}, "mean_difference": -15.7, "mean_absolute_difference_as_percent_of_the_mean_size": 18.6, "mean_absolute_difference_in_changes_between_members_as_percent_of_their_mean_size": null}, "LC-ωPBE-D3(BJ) against ωB97M-V": {"on_each_member's_sign": {"agree": 3, "disagree": 0}, "on_each_pair's_order": {"agree": 0, "disagree": 0, "too_close_to_tell": 3}, "mean_difference": 9.27, "mean_absolute_difference_as_percent_of_the_mean_size": 11.0, "mean_absolute_difference_in_changes_between_members_as_percent_of_their_mean_size": null}, "ωB97M-V in C-PCM against ωB97M-V": {"on_each_member's_sign": {"agree": 3, "disagree": 0}, "on_each_pair's_order": {"agree": 0, "disagree": 0, "too_close_to_tell": 3}, "mean_difference": -9.53, "mean_absolute_difference_as_percent_of_the_mean_size": 11.3, "mean_absolute_difference_in_changes_between_members_as_percent_of_their_mean_size": null}}}, {"quantity": "the path's highest free energy above the separate reactants at 25 °C, in kJ/mol", "methods_and_checks": ["Each cluster is a free molecule, whose name gives the bond that breaks after a dash, or as atoms 1 and 2 of its SMILES, and one step's rate isn't a film's etch rate. The functionals' values are def2-TZVPD single points by PySCF 2.15.1, in SMD water unless another continuum is named, on B3LYP-D4's structures, which a learned potential proposed, and with B3LYP-D4's vibrations. Any CCSD(T) is Psi4 1.11's DLPNO, with MP2's correction to the basis limit and ωB97M-V's solvation. The separate reactants are the cluster alone, and the etchant with its waters, each at 1 mol/L but for water, which is pure. Every method's barrier is along the path whose top is the lowest found by ωB97M-V, though it may start from a minimum beside that path, and every method's highest free energy is on that same path, which needn't be the lowest by the other methods. These calculations missed their check against measurements. ωB97M-V's barriers are 13 kJ/mol (17%) off on average for molecules in water, and order 49 of 53 clearly different pairs rightly, but its differences are about as far off as the measured ones are large. Against films' etch rates it's 27 kJ/mol (30%) off for Si, Ge and their compounds, and 44 (54%) too low for metals' oxides. It orders only 24 of 35 clear pairs of films rightly, and wrongly makes nitride faster than silica in dilute HF, and Ge slower than Si in H₂O₂.", "Water's own path also runs in such a bath, so a barrier above water's doesn't mean that this etchant slows the step."], "members": [{"member": "Ge(SiH₃)₂(OH)–GeH₃", "ωB97M-V": 84.7, "PBE0-D3(BJ)": 83.3, "r²SCAN-D4": 69.2, "LC-ωPBE-D3(BJ)": 93.9, "ωB97M-V in C-PCM": 72.9}, {"member": "Ge(GeH₃)(SiH₃)(OH)–GeH₃", "ωB97M-V": 83.2, "PBE0-D3(BJ)": 81.6, "r²SCAN-D4": 67.4, "LC-ωPBE-D3(BJ)": 92.5, "ωB97M-V in C-PCM": 75.2}, {"member": "Ge(GeH₃)₂(OH)–GeH₃", "ωB97M-V": 84.7, "PBE0-D3(BJ)": 83.1, "r²SCAN-D4": 69.0, "LC-ωPBE-D3(BJ)": 94.0, "ωB97M-V in C-PCM": 75.9}], "agreement": {"margin": 4.0, "all methods": {"on_each_member's_sign": {"agree": 3, "disagree": 0}, "on_each_pair's_order": {"agree": 0, "disagree": 0, "too_close_to_tell": 3}}, "PBE0-D3(BJ) against ωB97M-V": {"on_each_member's_sign": {"agree": 3, "disagree": 0}, "on_each_pair's_order": {"agree": 0, "disagree": 0, "too_close_to_tell": 3}, "mean_difference": -1.53, "mean_absolute_difference_as_percent_of_the_mean_size": 1.8, "mean_absolute_difference_in_changes_between_members_as_percent_of_their_mean_size": null}, "r²SCAN-D4 against ωB97M-V": {"on_each_member's_sign": {"agree": 3, "disagree": 0}, "on_each_pair's_order": {"agree": 0, "disagree": 0, "too_close_to_tell": 3}, "mean_difference": -15.7, "mean_absolute_difference_as_percent_of_the_mean_size": 18.6, "mean_absolute_difference_in_changes_between_members_as_percent_of_their_mean_size": null}, "LC-ωPBE-D3(BJ) against ωB97M-V": {"on_each_member's_sign": {"agree": 3, "disagree": 0}, "on_each_pair's_order": {"agree": 0, "disagree": 0, "too_close_to_tell": 3}, "mean_difference": 9.27, "mean_absolute_difference_as_percent_of_the_mean_size": 11.0, "mean_absolute_difference_in_changes_between_members_as_percent_of_their_mean_size": null}, "ωB97M-V in C-PCM against ωB97M-V": {"on_each_member's_sign": {"agree": 3, "disagree": 0}, "on_each_pair's_order": {"agree": 0, "disagree": 0, "too_close_to_tell": 3}, "mean_difference": -9.53, "mean_absolute_difference_as_percent_of_the_mean_size": 11.3, "mean_absolute_difference_in_changes_between_members_as_percent_of_their_mean_size": null}}}]}